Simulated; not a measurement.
{"formula": "Mo4MnSi3", "space_group": "I4/mcm", "property": "Bader charges", "method": {"name": "r²SCAN, with Bader's analysis of the density", "program": "our DFT code", "known_error": "In our tests on over 100 crystals, our DFT code's and VASP's mean charges of an element differed by 0.01 e in the median, and by about 0.3 e at most, in perchlorates, where our DFT code's match a calculation with all the electrons."}, "notes": ["A Bader charge is not an oxidation state: in a salt it's usually smaller, and in an alloy it also counts how the atoms share the space.", "Our own script averages the atoms' charges, and gives any maximum of the density on a bond between two like atoms of a non-metal or metalloid to those atoms.", "Electrons between the atoms, as in an electride, count as an atom's unless the density has a maximum there.", "The remaining notes are on the crystal's structure and ground state.", "r²SCAN can give a metal moments that are too large, or that the real one lacks, and can choose the wrong order."], "structure": {"cell": {"a": 9.564, "c": 4.829}, "sites": [["Mo", "16k", 0.0795, 0.2253, 0], ["Mn", "4b", 0, 0.5, 0.25], ["Si", "4a", 0, 0, 0.25], ["Si", "8h", 0.1596, 0.6596, 0]], "relaxed_in": "r²SCAN", "starting_structure": "a guess, made by putting other elements into another crystal's structure, and relaxing or resizing it with learned potentials"}, "values": {"mean_charges_e": {"Mo": 0.34, "Mn": 0.34, "Si": -0.56}, "mean_basin_volumes_Å3": {"Mo": 14.5, "Mn": 10.9, "Si": 13.8}}, "ground_state": {"method": "r²SCAN", "program": "our DFT code", "energy_above_hull_meV_per_atom": 0, "magnetic_order": "antiferromagnetic"}, "run_times": {"this_property": ["Our DFT code, r²SCAN single point with Bader charges (32 atoms, 216 k-points, spin-polarised): 1.7 min on 16 vCPUs (AMD EPYC)."]}}